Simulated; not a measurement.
{"series": "Paramagnetic defects on a site of Y in bixbyite Y₂O₃, at the charge +2", "what_changes": "what is there (a small v is a vacancy)", "about": "These values are gathered from the members' own records, and the series may have further members that aren't given here. A pair of members is compared in the methods that have both. The methods disagree on it if two put it in opposite orders, each by more than any stated margin, and it's otherwise too close to tell if one is within that margin. Signs are counted likewise. A percentage is null where the mean size is within the margin. Agreement between methods doesn't show that they're right.", "quantities": [{"quantity": "the principal hyperfine coupling of ¹⁷O, for the shell and along the axis where it's largest in HSE06, in MHz", "methods_and_checks": ["These are calculated by DFT in VASP, in HSE06, a dielectric-dependent PBE0, r²SCAN and PBEsol, all at HSE06's static structure, with no spin–orbit coupling. Even in the hybrids, a small isotropic part can be off by tens of per cent or more for that reason, as each record's tests on radicals show. Each cell has one k-point. For the same spin density a coupling goes as 1/S. Against measured couplings, HSE06's median error in size was 7% for nuclei other than transition-metal guests' own, which passed our check, and 39% for those, which missed it: d³ and d⁵ ions were too small, and the d⁷ and d⁸ ions of Co, Ni and Cu too large."], "members": [{"member": "Al_Y, S = 1", "note": "on site 2 of Y's 2 kinds (6 O at a mean 2.28 Å in the crystal)", "HSE06": -142.0, "DD-PBE0": -144.0, "r²SCAN": -149.0, "PBEsol": -94.4}, {"member": "Co_Y, S = 3", "note": "on site 2 of Y's 2 kinds (6 O at a mean 2.28 Å in the crystal); another state is close; perhaps not the lowest state", "HSE06": -47.6, "DD-PBE0": -48.3, "r²SCAN": -51.1, "PBEsol": -32.7}, {"member": "Cu_Y, S = 1", "note": "on site 2 of Y's 2 kinds (6 O at a mean 2.28 Å in the crystal); perhaps not the lowest state", "HSE06": -148.0, "DD-PBE0": -150.0, "r²SCAN": -158.0, "PBEsol": -95.3}, {"member": "Fe_Y, S = 3/2", "note": "on site 1 of Y's 2 kinds (6 O at a mean 2.28 Å in the crystal)", "HSE06": -12.2, "DD-PBE0": -12.5, "r²SCAN": -10.3, "PBEsol": -8.31}, {"member": "Mn_Y, S = 2", "note": "on site 1 of Y's 2 kinds (6 O at a mean 2.28 Å in the crystal); perhaps not the lowest state", "HSE06": -55.0, "DD-PBE0": -55.6, "r²SCAN": -58.5, "PBEsol": -40.9}, {"member": "Ni_Y, S = 5/2", "note": "on site 2 of Y's 2 kinds (6 O at a mean 2.28 Å in the crystal); another state is close; the PAW file's error in its metal's a is large; perhaps not the lowest state", "HSE06": -57.7, "DD-PBE0": -58.6, "r²SCAN": -61.4, "PBEsol": -35.4}, {"member": "Si_Y, S = 1/2", "note": "on site 2 of Y's 2 kinds (6 O at a mean 2.28 Å in the crystal)", "HSE06": -289.0, "DD-PBE0": -293.0, "r²SCAN": -308.0, "PBEsol": -195.0}, {"member": "Ti_Y, S = 1/2", "note": "on site 2 of Y's 2 kinds (6 O at a mean 2.28 Å in the crystal)", "HSE06": -283.0, "DD-PBE0": -287.0, "r²SCAN": -300.0, "PBEsol": -190.0}, {"member": "Zn_Y, S = 3/2", "note": "on site 1 of Y's 2 kinds (6 O at a mean 2.28 Å in the crystal); another state is close; perhaps not the lowest state", "HSE06": -94.3, "DD-PBE0": -95.8, "r²SCAN": -100.0, "PBEsol": -63.7}, {"member": "v_Y, S = 3/2", "note": "on site 2 of Y's 2 kinds (6 O at a mean 2.28 Å in the crystal); another state is close; perhaps not the lowest state", "HSE06": -99.2, "DD-PBE0": -100.0, "r²SCAN": -107.0, "PBEsol": -63.8}], "agreement": {"margin": 1.0, "all methods": {"on_each_member's_sign": {"agree": 10, "disagree": 0}, "on_each_pair's_order": {"agree": 42, "disagree": 1, "too_close_to_tell": 2}}, "DD-PBE0 against HSE06": {"on_each_member's_sign": {"agree": 10, "disagree": 0}, "on_each_pair's_order": {"agree": 45, "disagree": 0}, "mean_difference": -1.68, "mean_absolute_difference_as_percent_of_the_mean_size": 1.4, "mean_absolute_difference_in_changes_between_members_as_percent_of_their_mean_size": 1.4}, "r²SCAN against HSE06": {"on_each_member's_sign": {"agree": 10, "disagree": 0}, "on_each_pair's_order": {"agree": 45, "disagree": 0}, "mean_difference": -7.53, "mean_absolute_difference_as_percent_of_the_mean_size": 6.4, "mean_absolute_difference_in_changes_between_members_as_percent_of_their_mean_size": 6.8}, "PBEsol against HSE06": {"on_each_member's_sign": {"agree": 10, "disagree": 0}, "on_each_pair's_order": {"agree": 42, "disagree": 1, "too_close_to_tell": 2}, "mean_difference": 40.8, "mean_absolute_difference_as_percent_of_the_mean_size": 33.3, "mean_absolute_difference_in_changes_between_members_as_percent_of_their_mean_size": 33.6}}}, {"quantity": "the principal hyperfine coupling of ⁸⁹Y, for the shell and along the axis where it's largest in HSE06, in MHz", "methods_and_checks": ["These are calculated by DFT in VASP, in HSE06, a dielectric-dependent PBE0, r²SCAN and PBEsol, all at HSE06's static structure, with no spin–orbit coupling. Even in the hybrids, a small isotropic part can be off by tens of per cent or more for that reason, as each record's tests on radicals show. Each cell has one k-point. For the same spin density a coupling goes as 1/S. Against measured couplings, HSE06's median error in size was 7% for nuclei other than transition-metal guests' own, which passed our check, and 39% for those, which missed it: d³ and d⁵ ions were too small, and the d⁷ and d⁸ ions of Co, Ni and Cu too large."], "members": [{"member": "Al_Y, S = 1", "note": "on site 2 of Y's 2 kinds (6 O at a mean 2.28 Å in the crystal)", "HSE06": 4.61, "DD-PBE0": 4.64, "r²SCAN": 4.57, "PBEsol": 3.87}, {"member": "Co_Y, S = 3", "note": "on site 2 of Y's 2 kinds (6 O at a mean 2.28 Å in the crystal); another state is close; perhaps not the lowest state", "HSE06": 1.34, "DD-PBE0": 1.35, "r²SCAN": 1.3, "PBEsol": 1.01}, {"member": "Cu_Y, S = 1", "note": "on site 2 of Y's 2 kinds (6 O at a mean 2.28 Å in the crystal); perhaps not the lowest state", "HSE06": 6.81, "DD-PBE0": 6.69, "r²SCAN": 7.24, "PBEsol": 6.17}, {"member": "Fe_Y, S = 3/2", "note": "on site 1 of Y's 2 kinds (6 O at a mean 2.28 Å in the crystal)", "HSE06": -3.01, "DD-PBE0": -2.98, "r²SCAN": -3.36, "PBEsol": -3.74}, {"member": "Mn_Y, S = 2", "note": "on site 1 of Y's 2 kinds (6 O at a mean 2.28 Å in the crystal); perhaps not the lowest state", "HSE06": 2.95, "DD-PBE0": 3.05, "r²SCAN": 2.25, "PBEsol": 1.52}, {"member": "Ni_Y, S = 5/2", "note": "on site 2 of Y's 2 kinds (6 O at a mean 2.28 Å in the crystal); another state is close; the PAW file's error in its metal's a is large; perhaps not the lowest state", "HSE06": 1.8, "DD-PBE0": 1.8, "r²SCAN": 1.82, "PBEsol": 1.57}, {"member": "Si_Y, S = 1/2", "note": "on site 2 of Y's 2 kinds (6 O at a mean 2.28 Å in the crystal)", "HSE06": 8.91, "DD-PBE0": 8.93, "r²SCAN": 8.82, "PBEsol": 7.09}, {"member": "Ti_Y, S = 1/2", "note": "on site 2 of Y's 2 kinds (6 O at a mean 2.28 Å in the crystal)", "HSE06": 8.72, "DD-PBE0": 8.8, "r²SCAN": 8.68, "PBEsol": 6.95}, {"member": "Zn_Y, S = 3/2", "note": "on site 1 of Y's 2 kinds (6 O at a mean 2.28 Å in the crystal); another state is close; perhaps not the lowest state", "HSE06": 2.69, "DD-PBE0": 2.61, "r²SCAN": 2.82, "PBEsol": 2.68}, {"member": "v_Y, S = 3/2", "note": "on site 2 of Y's 2 kinds (6 O at a mean 2.28 Å in the crystal); another state is close; perhaps not the lowest state", "HSE06": 2.37, "DD-PBE0": 2.38, "r²SCAN": 2.56, "PBEsol": 2.01}], "agreement": {"margin": 1.0, "all methods": {"on_each_member's_sign": {"agree": 10, "disagree": 0}, "on_each_pair's_order": {"agree": 33, "disagree": 0, "too_close_to_tell": 12}}, "DD-PBE0 against HSE06": {"on_each_member's_sign": {"agree": 10, "disagree": 0}, "on_each_pair's_order": {"agree": 38, "disagree": 0, "too_close_to_tell": 7}, "mean_difference": 0.008, "mean_absolute_difference_as_percent_of_the_mean_size": 1.1, "mean_absolute_difference_in_changes_between_members_as_percent_of_their_mean_size": 1.7}, "r²SCAN against HSE06": {"on_each_member's_sign": {"agree": 10, "disagree": 0}, "on_each_pair's_order": {"agree": 36, "disagree": 0, "too_close_to_tell": 9}, "mean_difference": -0.049, "mean_absolute_difference_as_percent_of_the_mean_size": 4.7, "mean_absolute_difference_in_changes_between_members_as_percent_of_their_mean_size": 8.0}, "PBEsol against HSE06": {"on_each_member's_sign": {"agree": 10, "disagree": 0}, "on_each_pair's_order": {"agree": 33, "disagree": 0, "too_close_to_tell": 12}, "mean_difference": -0.806, "mean_absolute_difference_as_percent_of_the_mean_size": 18.7, "mean_absolute_difference_in_changes_between_members_as_percent_of_their_mean_size": 17.7}}}]}